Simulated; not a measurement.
{"series": "Adsorption of the compounds MCl4 on fluorinated monoclinic HfO₂(001), with 7.6 bridging F per nm², beyond DFT", "what_changes": "the central atom M", "about": "These values are gathered from the members' own records, and the series may have further members that aren't given here. A pair of members is compared in the methods that have both. The methods disagree on it if two put it in opposite orders, each by more than any stated margin, and it's otherwise too close to tell if one is within that margin. Signs are counted likewise. A percentage is null where the mean size is within the margin. Agreement between methods doesn't show that they're right.", "quantities": [{"quantity": "adsorption energy, in eV", "methods_and_checks": ["Plane-wave PAW DFT, with one adsorbate in a periodic slab's cell. A learned potential proposed the poses, r²SCAN+rVV10 relaxed the best, and the other functionals took its lowest structure, which they relaxed again on metals and left as it was elsewhere, so another form may be lower in them. Each value is for the lowest structure found in which the adsorbate stays whole, counted from the clean slab and the free adsorbate, and is negative for binding. A member that reacted in every start, or in effect in its lowest structure, is missing. Reactions weren't searched for and no barrier was calculated, so a member with no remark on a lower product may be only metastable too. Members can also differ in their cell, as each one's coverage shows, and unlike surfaces in their slab's thickness and in how fully they're ended. The methods beyond DFT are single points on r²SCAN+rVV10's structures. The RPA takes the whole slab and PBEsol's orbitals, and rSE adds renormalised single excitations. A CCSD(T)-corrected value is RPA+rSE's on the slab, or failing that r²SCAN+rVV10's, plus CCSD(T)'s difference from it on a capped cluster."], "members": [{"member": "SiCl4", "note": "0.9 per nm²; Cl bonded to the surface's Hf at 3.00 Å; counted from a metastable form of the clean slab; the search also met a lower product of a reaction, at -1.68 eV in r²SCAN+rVV10; in r²SCAN+rVV10 its class is unchecked against measurements; in RPA+rSE its class is unchecked against measurements", "RPA+rSE": -0.55, "RPA": -0.41, "r²SCAN+rVV10": -0.57, "rev-vdW-DF2": -0.43, "RPBE-D3": -0.4, "HSE06-D3": -0.69, "ωB97M-V": -0.61}, {"member": "TiCl4", "note": "0.9 per nm²; Ti bonded to the surface's O at 1.90 Å; counted from a metastable form of the clean slab; in r²SCAN+rVV10 its class is unchecked against measurements; in RPA+rSE its class is unchecked against measurements", "RPA+rSE": -2.21, "RPA": -1.88, "r²SCAN+rVV10": -2.08, "rev-vdW-DF2": -1.66, "RPBE-D3": -1.38, "HSE06-D3": -2.26, "ωB97M-V": -2.2}, {"member": "HfCl4", "note": "0.9 per nm²; Hf bonded to the surface's O at 2.06 Å; counted from a metastable form of the clean slab; in r²SCAN+rVV10 its class is unchecked against measurements; in RPA+rSE its class is unchecked against measurements", "RPA+rSE": -2.61, "RPA": -2.36, "r²SCAN+rVV10": -2.53, "rev-vdW-DF2": -2.06, "RPBE-D3": -1.71, "HSE06-D3": -2.67, "ωB97M-V": -2.69}], "agreement": {"margin": 0.05, "all methods": {"on_each_member's_sign": {"agree": 3, "disagree": 0}, "on_each_pair's_order": {"agree": 3, "disagree": 0}}, "RPA against RPA+rSE": {"on_each_member's_sign": {"agree": 3, "disagree": 0}, "on_each_pair's_order": {"agree": 3, "disagree": 0}, "mean_difference": 0.24, "mean_absolute_difference_as_percent_of_the_mean_size": 13.4, "mean_absolute_difference_in_changes_between_members_as_percent_of_their_mean_size": 9.2}, "r²SCAN+rVV10 against RPA+rSE": {"on_each_member's_sign": {"agree": 3, "disagree": 0}, "on_each_pair's_order": {"agree": 3, "disagree": 0}, "mean_difference": 0.0633, "mean_absolute_difference_as_percent_of_the_mean_size": 4.3, "mean_absolute_difference_in_changes_between_members_as_percent_of_their_mean_size": 7.3}, "rev-vdW-DF2 against RPA+rSE": {"on_each_member's_sign": {"agree": 3, "disagree": 0}, "on_each_pair's_order": {"agree": 3, "disagree": 0}, "mean_difference": 0.407, "mean_absolute_difference_as_percent_of_the_mean_size": 22.7, "mean_absolute_difference_in_changes_between_members_as_percent_of_their_mean_size": 20.9}, "RPBE-D3 against RPA+rSE": {"on_each_member's_sign": {"agree": 3, "disagree": 0}, "on_each_pair's_order": {"agree": 3, "disagree": 0}, "mean_difference": 0.627, "mean_absolute_difference_as_percent_of_the_mean_size": 35.0, "mean_absolute_difference_in_changes_between_members_as_percent_of_their_mean_size": 36.4}, "HSE06-D3 against RPA+rSE": {"on_each_member's_sign": {"agree": 3, "disagree": 0}, "on_each_pair's_order": {"agree": 3, "disagree": 0}, "mean_difference": -0.0833, "mean_absolute_difference_as_percent_of_the_mean_size": 4.7, "mean_absolute_difference_in_changes_between_members_as_percent_of_their_mean_size": 4.4}, "ωB97M-V against RPA+rSE": {"on_each_member's_sign": {"agree": 3, "disagree": 0}, "on_each_pair's_order": {"agree": 3, "disagree": 0}, "mean_difference": -0.0433, "mean_absolute_difference_as_percent_of_the_mean_size": 2.8, "mean_absolute_difference_in_changes_between_members_as_percent_of_their_mean_size": 4.4}}}]}